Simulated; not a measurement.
{"series": "Ordered monolayers: R = biphenyl-4-yl; bare GaN(10-10); 4.06 molecules per nm²", "what_changes": "the head", "about": "These values are gathered from the members' own records, and the series may have further members that aren't given here. A pair of members is compared in the methods that have both. The methods disagree on it if two put it in opposite orders, each by more than any stated margin, and it's otherwise too close to tell if one is within that margin. Signs are counted likewise. A percentage is null where the mean size is within the margin. Agreement between methods doesn't show that they're right.", "quantities": [{"quantity": "the energy of the equation, per molecule, in eV", "methods_and_checks": ["Plane-wave PAW DFT in VASP 6.6.1, at 0 K with no vibrations. rev-vdW-DF2 relaxed the structures, and r²SCAN+rVV10, optB88-vdW and BEEF-vdW are single points on those. These calculations missed our marks against measured monolayers, as their changes of work function are off by 69 to 87%, mostly too negative, and their energies are unchecked. A second, harder search of 55 random layers found a packing over 0.1 eV lower for 3 of them, by up to 0.3 eV (16%). It moved their changes of work function, which depend strongly on the packing, by about 0.14 eV (12%) on average, and by up to 1.6 eV."], "members": [{"member": "R–COOH → RCOO* + H*", "rev-vdW-DF2": -3.79, "r²SCAN+rVV10": -4.09, "optB88-vdW": -4.2, "BEEF-vdW": -3.48}, {"member": "R–PO(OH)₂ → RPO₃H* + H*", "note": "Protons moved as it relaxed. In each cell the molecules have given 3 to the face, where by the equation they give 2. The values are of the relaxed structure.", "rev-vdW-DF2": -4.92, "r²SCAN+rVV10": -5.32, "optB88-vdW": -5.37, "BEEF-vdW": -4.44}, {"member": "R–SH → RS* + H*", "rev-vdW-DF2": -3.34, "r²SCAN+rVV10": -3.59, "optB88-vdW": -3.69, "BEEF-vdW": -2.9}], "agreement": {"margin": 0.1, "all methods": {"on_each_member's_sign": {"agree": 3, "disagree": 0}, "on_each_pair's_order": {"agree": 3, "disagree": 0}}, "r²SCAN+rVV10 against rev-vdW-DF2": {"on_each_member's_sign": {"agree": 3, "disagree": 0}, "on_each_pair's_order": {"agree": 3, "disagree": 0}, "mean_difference": -0.317, "mean_absolute_difference_as_percent_of_the_mean_size": 7.9, "mean_absolute_difference_in_changes_between_members_as_percent_of_their_mean_size": 9.5}, "optB88-vdW against rev-vdW-DF2": {"on_each_member's_sign": {"agree": 3, "disagree": 0}, "on_each_pair's_order": {"agree": 3, "disagree": 0}, "mean_difference": -0.403, "mean_absolute_difference_as_percent_of_the_mean_size": 10.0, "mean_absolute_difference_in_changes_between_members_as_percent_of_their_mean_size": 6.3}, "BEEF-vdW against rev-vdW-DF2": {"on_each_member's_sign": {"agree": 3, "disagree": 0}, "on_each_pair's_order": {"agree": 3, "disagree": 0}, "mean_difference": 0.41, "mean_absolute_difference_as_percent_of_the_mean_size": 10.2, "mean_absolute_difference_in_changes_between_members_as_percent_of_their_mean_size": 10.8}}}, {"quantity": "the change of work function, in eV", "methods_and_checks": ["Plane-wave PAW DFT in VASP 6.6.1, at 0 K with no vibrations. rev-vdW-DF2 relaxed the structures, and r²SCAN+rVV10, optB88-vdW and BEEF-vdW are single points on those. These calculations missed our marks against measured monolayers, as their changes of work function are off by 69 to 87%, mostly too negative, and their energies are unchecked. A second, harder search of 55 random layers found a packing over 0.1 eV lower for 3 of them, by up to 0.3 eV (16%). It moved their changes of work function, which depend strongly on the packing, by about 0.14 eV (12%) on average, and by up to 1.6 eV."], "members": [{"member": "R–COOH → RCOO* + H*", "rev-vdW-DF2": -1.33, "r²SCAN+rVV10": -1.29, "optB88-vdW": -1.32, "BEEF-vdW": -1.2}, {"member": "R–PO(OH)₂ → RPO₃H* + H*", "note": "Protons moved as it relaxed. In each cell the molecules have given 3 to the face, where by the equation they give 2. The values are of the relaxed structure.", "rev-vdW-DF2": 0.1, "r²SCAN+rVV10": 0.21, "optB88-vdW": 0.12, "BEEF-vdW": 0.29}, {"member": "R–SH → RS* + H*", "rev-vdW-DF2": -0.67, "r²SCAN+rVV10": -0.62, "optB88-vdW": -0.66, "BEEF-vdW": -0.53}], "agreement": {"margin": 0.3, "all methods": {"on_each_member's_sign": {"agree": 2, "disagree": 0, "too_close_to_tell": 1}, "on_each_pair's_order": {"agree": 3, "disagree": 0}}, "r²SCAN+rVV10 against rev-vdW-DF2": {"on_each_member's_sign": {"agree": 2, "disagree": 0, "too_close_to_tell": 1}, "on_each_pair's_order": {"agree": 3, "disagree": 0}, "mean_difference": 0.0667, "mean_absolute_difference_as_percent_of_the_mean_size": 9.5, "mean_absolute_difference_in_changes_between_members_as_percent_of_their_mean_size": 4.9}, "optB88-vdW against rev-vdW-DF2": {"on_each_member's_sign": {"agree": 2, "disagree": 0, "too_close_to_tell": 1}, "on_each_pair's_order": {"agree": 3, "disagree": 0}, "mean_difference": 0.0133, "mean_absolute_difference_as_percent_of_the_mean_size": 1.9, "mean_absolute_difference_in_changes_between_members_as_percent_of_their_mean_size": 0.7}, "BEEF-vdW against rev-vdW-DF2": {"on_each_member's_sign": {"agree": 2, "disagree": 0, "too_close_to_tell": 1}, "on_each_pair's_order": {"agree": 3, "disagree": 0}, "mean_difference": 0.153, "mean_absolute_difference_as_percent_of_the_mean_size": 21.9, "mean_absolute_difference_in_changes_between_members_as_percent_of_their_mean_size": 4.2}}}]}